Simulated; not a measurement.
{"formula": "La5Pd2As", "space_group": "I4/mcm", "property": "plasma frequency and Fermi velocity", "method": {"name": "r²SCAN", "program": "The DFT code and BoltzTraP2 26.3.1", "known_error": "In our tests on 28 metals, its plasma frequencies missed the measured ones by 13% in the median and were mostly too high, most of all in the magnets Fe and FeSn, at 1.7 and 2.6 times the measured."}, "notes": ["BoltzTraP2 interpolated the bands from 834 irreducible k-points. The sums over the Fermi surface are at 300 K, without spin–orbit coupling. The plasma frequency is Drude's, unscreened. All electrons are taken to have one mean free path λ, which isn't calculated. Correlations that make electrons heavier are left out.", "These are the figures of the magnetic order that is given, and can change much with that order."], "caution": "The crystal's structure or ground state is in some doubt; see the notes after the results.", "structure": {"cell": {"a": 8.221, "c": 13.316}, "sites": [["La", "4c", 0, 0, 0], ["La", "16l", 0.1592, 0.6592, 0.1459], ["Pd", "8h", 0.3673, 0.8673, 0], ["As", "4a", 0, 0, 0.25]], "relaxed_in": "r²SCAN", "starting_structure": "a guess, made by putting other elements into a structure that a learned potential had relaxed, and scaling its cell"}, "values": {"plasma_frequency_eV": 2.1, "rms_fermi_velocity_1e5_m_per_s": 2.12, "resistivity_times_mean_free_path_1e-16_ohm_m2": 26.4, "lowest_plasma_frequency_eV": 1.56, "highest_plasma_frequency_eV": 2.32, "resistivity_times_mean_free_path_along_best_axis_1e-16_ohm_m2": 22.1, "resistivity_times_mean_free_path_along_worst_axis_1e-16_ohm_m2": 43.5, "spin_polarisation_of_current_percent": -9}, "ground_state": {"method": "r²SCAN", "program": "dft", "energy_above_hull_meV_per_atom": 98, "magnetic_order": "ferromagnetic", "kind_of_order_is_decided_in_this_method": false}, "notes_on_the_results": {"notes": ["The plasma frequency is 2.32 eV in the ab plane and 1.56 along c, with a root mean square of 2.10.", "The resistivity times λ is 22.1 × 10⁻¹⁶ Ω m² in the ab plane and 43.5 along c, with a harmonic mean of 26.4.", "The mean plasma frequency is 1.42 eV for the majority spin and 1.55 eV for the minority spin, which add in squares. In these sums the two spins have 0.56 and 0.50 states per eV and atom, with root-mean-square velocities of 1.96 and 2.28 × 10⁵ m/s. With one relaxation time, the current's spin polarisation is 9%, in favour of the minority spin.", "The remaining notes are on the crystal's structure and ground state.", "The magnetic order is undecided, since the lowest states are too close to rank with confidence. DFT often gives a metal weak moments that the real one lacks, so this one's may not be real."]}, "run_times": {"this_property": ["r²SCAN single point with band energies, 10 runs (16 atoms, 200 k-points, spin-polarised): from 28 s (bands at 27 k-points) to 6.0 min (bands at 320 k-points) on 16 vCPUs, summing to 29 min.", "BoltzTraP2, band interpolation and Boltzmann transport, 5 runs (16 atoms): from 3 s (23 bands, 27 irreducible k-points) to 15 s (25 bands, 834 irreducible k-points) on 4 vCPUs (AMD EPYC), summing to 34 s.", "Together these used 7.7 vCPU-hours."]}}